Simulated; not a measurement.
{"formula": "ScTi3Mn8", "space_group": "Cm", "property": "Bader charges", "method": {"name": "r²SCAN, with Bader's analysis of the density", "program": "our DFT code", "known_error": "In our tests on over 100 crystals, our DFT code's and VASP's mean charges of an element differed by 0.01 e in the median, and by about 0.3 e at most, in perchlorates, where our DFT code's match a calculation with all the electrons."}, "notes": ["Sites are numbered by element in the order of the structure's list, and are given only where an element's atoms differ by 0.05 e or more.", "A Bader charge is not an oxidation state: in a salt it's usually smaller, and in an alloy it also counts how the atoms share the space.", "Our own script averages the atoms' charges, and gives any maximum of the density on a bond between two like atoms of a non-metal or metalloid to those atoms.", "Electrons between the atoms, as in an electride, count as an atom's unless the density has a maximum there.", "The remaining notes are on the crystal's structure and ground state.", "r²SCAN can give a metal moments that are too large, or that the real one lacks, and can choose the wrong order.", "r²SCAN's large moments on Mn made several metals' volumes over 5% too large in our tests."], "caution": "The crystal's structure or ground state is in some doubt; see the notes after the results.", "values": {"mean_charges_e": {"Sc": 1.45, "Ti": 1.12, "Mn": -0.6}, "charges_of_unlike_sites_e": {"Ti1": 1.15, "Ti2": 1.07, "Ti3": 1.14, "Mn1": -0.56, "Mn2": -0.6, "Mn3": -0.55, "Mn4": -0.61, "Mn5": -0.63, "Mn6": -0.63}, "mean_basin_volumes_Å3": {"Sc": 11.1, "Ti": 12.3, "Mn": 16.4}}, "structure": {"cell": {"a": 8.395, "b": 5.143, "c": 8.298, "beta": 92.14}, "sites": [["Sc", "2a", 0, 0, 0], ["Ti", "2a", 0.0126, 0, 0.6217], ["Ti", "2a", 0.6686, 0, 0.133], ["Ti", "2a", 0.6835, 0, 0.5028], ["Mn", "2a", 0.1897, 0, 0.3126], ["Mn", "2a", 0.3358, 0, 0.0612], ["Mn", "2a", 0.347, 0, 0.5638], ["Mn", "2a", 0.5163, 0, 0.8119], ["Mn", "4b", 0.2548, 0.2515, 0.8081], ["Mn", "4b", 0.4473, 0.2524, 0.3179]], "relaxed_in": "r²SCAN", "starting_structure": "a guess, made by putting other elements into another crystal's structure, and relaxing or resizing it with learned potentials"}, "ground_state": {"method": "r²SCAN", "program": "our DFT code", "energy_above_hull_meV_per_atom": 19, "magnetic_order": "antiferromagnetic", "kind_of_order_is_decided_in_this_method": false}, "notes_on_the_results": {"notes": ["The remaining notes are on the crystal's structure and ground state.", "The crystal's relaxation began in space group P3m1 with 12 atoms in the primitive cell, and didn't keep that symmetry.", "Started from a learned potential's guess instead, DFT relaxes the crystal into another form, with space group Cm and 14.76 Å³ per atom, which is 21 meV per atom lower, and which the energy above the hull doesn't count.", "The magnetic order is undecided, since the lowest states are too close to rank with confidence.", "Against the structure on which the magnetic orders were first compared, the lowest one's relaxation strains the crystal by up to 6.1% and shifts atoms by up to 0.15 Å."]}, "run_times": {"this_property": ["Our DFT code, r²SCAN single point with Bader charges (24 atoms, 288 k-points, spin-polarised): 5.3 min on 16 vCPUs (AMD EPYC)."]}}